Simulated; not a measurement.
{"reaction": "VOCl3 + SiH2 → VO(SiH2Cl)Cl2", "what": "Insertion in the gas: SiH2 inserts into the V–Cl bond.", "about": "One reaction of two uncharged molecules in the gas. The first is a precursor for atomic layer or chemical vapour deposition, a fragment of one or the product of its earlier exchanges, and the other a co-reactant, etchant, by-product or radical that it may meet. Such reactions run where doses overlap, and are only analogues of those on a surface. The reaction was listed by rule, so the same pair may react faster in another way, and its molecules may never have been made. Each is taken as a monomer, though some, such as BH3 and many of Al's, dimerise. Formulas show which atoms are joined, and no multiple bonds.", "method": {"program": "PySCF 2.15.1, in Gaussian basis sets with density fitting. Elements beyond Kr have scalar-relativistic core potentials, and lighter ones no relativity.", "search": "The learned potential OrbMol-v2 searched each molecule's shapes, conformers and spins. It sought the path from random guesses with the bonds half made, and by drawing the free molecules together, and followed each saddle down on both sides. Isomers of one complex are taken to interconvert freely.", "structures": "The lowest few forms of each molecule and the lowest path's saddles were relaxed in ωB97X-D3(BJ), in def2-TZVP with def2-SVP on C and H. So were that path's intermediates, and the reactants' complex and the deepest one where the potential binds them by over 34 kJ/mol, in one whole spin. That functional also gave the harmonic vibrations (by finite differences), the dipoles, the Mayer bond orders and the Hirshfeld charges, whose free atoms are spherical, spin-restricted Hartree–Fock ones.", "energies": "Single points on those structures in def2-TZVPD, with no counterpoise correction. ωB97M-V is the main method, and each molecule has the spin that is lowest in it. Open shells are unrestricted, and so is a singlet saddle, pair's complex or molecule with a partly filled d shell, where ωB97X-D3(BJ) finds that lower. Those states were tested for stability only in that functional, from which the others start. The d⁰ molecules of Cr, Ru and Os were tested too, unless a doubt says otherwise, but are taken as open shells only where all four functionals prefer that by 8 kJ/mol or more, since exact exchange favours it. Other singlet molecules are restricted and untested. r²SCAN has no exact exchange, and usually puts barriers too low. Spin–orbit coupling is left out, but for the levels of free O, OH and halogen atoms, which are from separate first-order PBE0 runs in our DFT code.", "CCSD(T)": "On restricted Hartree–Fock orbitals with a frozen core, in def2-TZVPP, plus MP2's change on going to def2-QZVPP. It isn't extrapolated to a complete basis. Transition metals' outer s and p shells, and the d shells of Ga to Br and In to I, are correlated in these valence bases with no counterpoise correction, which overbinds their saddles and complexes (by up to 26 kJ/mol, or 39%, in a few tests in MP2).", "thermal_terms": "Ideal gases at 1 bar, of rigid rotors with unscaled harmonic vibrations, each in one conformer. The entropy of modes under about 100 cm⁻¹ is damped by Grimme's formula. All the methods share these terms.", "rates": "Transition-state theory from the free reactants over each saddle, with Eckart's tunnelling. That is in series with their meeting, as hard spheres 5 Å across, and with the products' parting, by detailed balance with such a meeting (or for a single product, with its falling apart at kT/h). They're forward rates, in the limit of high pressure, with any complex in a steady state. An error of 10 kJ/mol changes one eightfold at 300 °C. The shared entropies' error can be tenfold too, and isn't in the spread."}, "known_errors": ["Against measurements on small molecules, ωB97M-V missed three of our five marks. Its reaction enthalpies are off by 7 kJ/mol on average (8%) in 27 cases with no transition metal, which passed, and by 20 (24%) in 14 with one, which missed. Its 16 rates of abstraction are off threefold on average, which passed. Its 12 other rates are off twentyfold, and their changes between like cases by 106%, which missed. The worst are its only two of transition metals: Ti(NMe2)4 with NH3 is ten million times too slow, for no known reason, and Fe(CO)4 with H2, which changes spin, 20,000 times too fast. Its 20 activation energies are off by 7 kJ/mol (42%), which missed. In that order CCSD(T), which lacks that Ti case, is off by 6%, 16%, elevenfold, eightfold and 21%. Four more cases have no calculated rate. Nearly all the rates are of silanes and germanes, and none is of Mo, W, Ru, Rh or Ir, nor of an exchange between centres, a silylation, an addition to an oxo or a transfer of O.", "In 47 random cases with a rate, most of them small, a separate search from other random starts gave one over ten times higher in 1 (2%), by 300,000 times, and over ten times lower in 2.", "DFT refines only the potential's lowest saddle for a stage, unless that fails. "], "molecules": {"VOCl3": {"spin": "singlet", "reacting_bonds": ["V–Cl 2.12 Å, order 1.12"], "charges_e": ["V +0.45"], "dipole_D": 0.34, "symmetry_number": 3}, "SiH2": {"spin": "singlet", "dipole_D": 0.27, "symmetry_number": 2}, "VO(SiH2Cl)Cl2": {"spin": "singlet", "reacting_bonds": ["V–Si 2.43 Å, order 0.88", "Si–Cl 2.04 Å, order 1.16"], "charges_e": ["V +0.38", "Si +0.28"], "dipole_D": 0.56, "symmetry_number": 1}}, "the_parted_bond_in_the_product": "V–Cl 3.64 Å, order 0.04", "reaction_enthalpy_at_298_K_kJ_mol": {"ωB97M-V": -225.6, "PW6B95-D3(BJ)": -222.2, "PBE0-D3(BJ)": -228.2, "r²SCAN-D4": -213.2, "CCSD(T)": -217.1, "range": "15.0 kJ/mol, 7% of their mean size", "signs": "agree"}, "of_which_zero_point_kJ_mol": 15.3, "reaction_entropy_at_298_K_J_mol_K": -142.2, "ωB97M-V_reaction_free_energy_at_1_bar_kJ_mol": {"100 °C": -171.7, "200 °C": -156.3, "300 °C": -140.8, "400 °C": -125.3}, "paths": [{"whole_spin": "singlet", "tries": 240, "path": "The lowest found. A lower one may exist.", "stages": [{"saddle_between": "the reactants' complex and the product, by descents in DFT", "imaginary_mode_cm-1": "145i", "enthalpy_over_the_free_reactants_at_298_K_kJ_mol": {"ωB97M-V": -24.9, "PW6B95-D3(BJ)": -36.6, "PBE0-D3(BJ)": -39.9, "r²SCAN-D4": -45.3, "CCSD(T)": -20.5, "range": "24.8 kJ/mol, 74% of their mean size", "signs": "agree"}, "of_which_zero_point_kJ_mol": 8.4, "entropy_at_298_K_J_mol_K": -140.8, "parting": ["V–Cl 2.17 Å, order 0.94"], "forming": ["V–Si 3.54 Å, order 0.06", "Si–Cl 2.54 Å, order 0.35"], "charge_on_the_first_reactants_atoms_e": 0.2, "structure_Å": "V 0.00 0.00 0.00; Cl 0.32 0.03 2.08; Cl 1.81 -0.02 -1.09; Cl -1.24 1.68 -0.58; O -0.79 -1.26 -0.35; Si 0.21 3.51 0.43; H 1.26 3.10 -0.60; H -0.52 4.41 -0.55"}]}], "rates": {"°C": [100, 200, 300, 400], "log10_rate_constant_cm3_per_molecule_and_s": {"ωB97M-V": [-10.4, -11.0, -11.3, -11.6], "PW6B95-D3(BJ)": [-9.4, -9.8, -10.3, -10.7], "PBE0-D3(BJ)": [-9.4, -9.6, -10.1, -10.4], "r²SCAN-D4": [-9.4, -9.4, -9.7, -10.1], "CCSD(T)": [-11.0, -11.5, -11.8, -11.9], "range": [1.6, 2.1, 2.1, 1.8]}, "ωB97M-V_log10_chance_per_collision": [-1.0, -1.7, -2.1, -2.4], "ωB97M-V_limited_at_300_°C_by": "a saddle", "ωB97M-V_tunnelling_factor_at_the_highest_saddle": [1.0, 1.0, 1.0, 1.0]}, "doubts": ["A single product has to lose its energy in collisions, so at a reactor's low pressure the rate can be far lower, or the product may fall apart in another way.", "Some of these results are doubtful; see the notes after them."], "notes_on_the_results": {"doubts": ["In ωB97X-D3(BJ) VO(SiH2Cl)Cl2 has a singlet form at least 94 kJ/mol lower, in which a new O–Si bond has formed, so it may not last.", "Its highest saddle lies below the free reactants in electronic energy, where transition-state theory overstates the rate. No barrier was sought on the way into the complex before it."]}, "run_times": ["search over shapes, conformers and spins, with the learned potential OrbMol-v2, 3 runs (3 to 8 atoms): 13 to 25 s each on 4 vCPUs (AMD EPYC, Intel Xeon).", "ωB97X-D3(BJ) relaxations and vibrations, and single points in four functionals, in PySCF, 2 runs (5 to 8 atoms): 162 to 840 s each on 8 vCPUs (AMD EPYC, Intel Xeon).", "ωB97X-D3(BJ) relaxations and vibrations, and single points in four functionals, in PySCF (3 atoms): 13 s on 4 vCPUs (AMD EPYC).", "search for a reaction's path, with the learned potential OrbMol-v2, 2 runs (8 atoms): 196 to 352 s each on 16 vCPUs (AMD EPYC).", "ωB97X-D3(BJ) saddle search and vibrations, and single points in four functionals, in PySCF (8 atoms): 1,451 s on 8 vCPUs (Intel Xeon).", "CCSD(T) in a triple-zeta basis, and MP2 in that and a quadruple-zeta one, in PySCF, 2 runs (8 atoms): 1,024 to 2,031 s each on 16 vCPUs (AMD EPYC).", "CCSD(T) in a triple-zeta basis, and MP2 in that and a quadruple-zeta one, in PySCF (5 atoms): 396 s on 8 vCPUs (AMD EPYC).", "CCSD(T) in a triple-zeta basis, and MP2 in that and a quadruple-zeta one, in PySCF (3 atoms): 7 s on 4 vCPUs (AMD EPYC)."]}